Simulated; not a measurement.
{"film": "amorphous InGaZnO₄ of low density (5.24 g/cm³)", "defect": "one H in an oxygen vacancy", "series": "Single H atoms in oxygen vacancies in amorphous InGaZnO₄ of low density (5.24 g/cm³), from site to site", "method": "Plane-wave PAW DFT in our DFT code, at the one k-point (¼, ¼, ¼) and at the film's own fixed lattice. r²SCAN found the structures, with the middle of a smooth cutoff at 330 eV in the searches and then at 540 eV. HSE06, DD-PBE0 and HISS are single points at those structures, at 510 eV. DD-PBE0 has 1/ε∞ = 0.307 of exact exchange, by the film's calculated ε∞, and HISS is a double range-separated hybrid. An even number of electrons was relaxed without spin, and then tested for a lower magnetic state in r²SCAN, but in the hybrids only at saddles with a narrow gap. \"HSE06, relaxed\" is no single point, but has each structure converged again in HSE06. At each charge DFT relaxed starting structures about the site, and for a full shell that stayed there a learned potential proposed more. The lowest form at the site was taken, which needn't be the lowest in the cell. Where hops were searched, it then settled, step by step, into any lower minimum that it reaches with its electrons kept, either over less than 0.2 eV or, if that minimum is no hop away, by a way no higher than its lowest hop. Values are for the settled form unless they say otherwise. Only forms with the H on metal were searched, and a hydroxyl beside trapped electrons may lie lower. Further electrons count as the defect's if a metal within 4.2 Å of the H has a good share of them, so their trap may be a new bond beside it. Some starts at −1 moved metals or an O by 1 to 3 Å to make room for one, and how fast such a form arises is unknown. The learned potential followed up only the first round of those starts, and only where that gave a new or lower form. A hop moves an O or H by over 1.5 Å to another site, or changes what an H is bonded to. It keeps any trapped electrons at every minimum and saddle on its way, and in r²SCAN has a barrier back of at least 0.15 eV. Its barrier is r²SCAN's highest saddle over the start, with no zero-point energy or correction for images. Where it has several, those within 0.1 eV of that one were tested too, and some lower ones, as where its prefactor is large. Its rate adds the waiting time over any of them that lengthens the wait by a quarter or more in some method. An untested one may still be the slowest. A rate is along that one way, and counts no time in any minimum but the start. A hop's end may fall further. A single hop may be undone, so these aren't the activation energies of diffusion. Climbing-image nudged elastic bands (NEBs) ran towards the likeliest neighbouring minima. A saddle was sought at each hump, and any that converged was relaxed down both sides, until saddles, or NEBs with no hump, joined the two ends, or a few rounds had run. The lowest hops found are given, with each sort of end in turn. Rates are from harmonic transition-state theory with quantum modes and no thermal expansion, times Skodje and Truhlar's tunnelling factor for a parabolic barrier. A prefactor is one saddle's rate divided by exp(−barrier/kT), so it includes the zero-point energy, which the barrier leaves out. Every method's rate has r²SCAN's prefactor, in which any other mode within 15 cm⁻¹ of zero counts as 15. The modes are the whole cell's, at the lower cutoff. Structures and charges are r²SCAN's. In, Ga and Zn count as bonded to O within 2.65, 2.35 and 2.5 Å, and to H within 2.45, 2.2 and 2.25. A bond to O is broken or made if it passes that by 0.15 Å on both sides. Coordinates are in Å from the O, the vacant site, the H or the middle of two H.", "film's_making": "The film is modelled by 8 cubic, periodic and stoichiometric cells of 168 atoms, with no surface and no hydrogen of their own. A learned potential cooled each from a melt, at 10 K/ps from 1,900 to 700 K, in a swollen box that it then released, which left it less dense, with wider voids. r²SCAN relaxed the cells to zero pressure, though a cube keeps a shear stress of about 1 GPa, and aged them: it put a vacancy (neutral, and +2) or a proton at each O, or a hydride beside each metal atom, relaxed, undid that and relaxed again, and kept any form that was over 0.04 eV lower with no O–O or metal–metal bond. A wider search can still find lower ones. A sputtered or ALD film isn't made so, and its structure may differ.", "known_errors": "At 34 sites r²SCAN's search was repeated with twice the effort and another seed. Of their 50 lowest barriers, 37 stayed within 0.05 eV. The rest moved by a median of 24%, and three several-fold, mostly as the defect began in another form. At the full cutoff and with opposite finite differences, 12 hops' r²SCAN prefactors moved by 0.08 of a decade (root mean square; 20%), but the harmonic approximation itself wasn't tested. Converged again in cells eight times as large, in r²SCAN at the lower cutoff, 61 barriers moved by 0.10 eV (root mean square; 12% of their mean), and most where the defect rearranges the film widely. Nine more had saddles whose filled level lay over r²SCAN's conduction edge or within 0.3 eV of it, and at least four of those ionised. Even with their electrons kept at the defect, the nine fell by 25% on average (17% in HSE06 at those structures), and two by over 75%. At the same structures, 31 r²SCAN barriers differed in VASP by 0.05 eV (root mean square; 6%). Against the RPA at the same structures, 36 barriers of defects with H were on average 12% lower in r²SCAN, and 7 to 8% in HSE06 and DD-PBE0, while HISS's scattered by 12%. For 24 of bare vacancies, the root mean square difference was 5% in HSE06 and DD-PBE0, 10% in r²SCAN and 14% in HISS.", "lab_check": "We found no measured barrier or rate that is known to be this defect's, so these values are unchecked. Models of films' anneals and transistors' drift that were built on like calculations have missed their tests against measurements.", "cell": {"atoms": "In24 Ga24 Zn24 O96", "side_Å": 13.19, "film's_density_g/cm³": 5.24}, "site": "cell 5, site 98 (InGaZn), an O that was chosen at random, apart from its cell's others", "charges": [{"charge": "+1", "start": {"vacant_O_site_in_the_perfect_film": {"its_metals_(and_how_many_O_each_has)": "Ga at 1.85 Å (4 O), Zn at 1.95 Å (4 O), In at 2.12 Å (5 O)", "Bader_charge_e": -1.3, "electron's_potential_energy_over_the_mean_at_O_eV": 0.5}, "hydrogen_is": "H on metal", "hydrogen": [{"nearest_O_Å": 2.729, "its_metals": "Zn at 1.79 Å (3 O), In at 1.94 Å (5 O)", "Bader_charge_e": -0.43}]}, "search": "36 relaxations at neighbouring places, 23 NEBs and 26 saddles", "ionising": "It can give electrons to the conduction band, as it becomes a hydroxyl. In r²SCAN the lowest such way found has its top 0.78 eV over the start. That is only an upper bound, and has no rate, since the band lies well over its true edge at this k-point. That way is lower than any hop that was found at this charge, so in r²SCAN it would probably ionise first.", "hops": [{"hop": "from H on metal to a hydroxyl", "saddles_on_the_way": 2, "H_moves_Å": [2.55], "film's_change": {"furthest_move": "Ga by 1.47 Å", "move_over_0.5_Å": "1 Ga", "bonds_broken": "1 Ga–O"}, "saddle": {"its_unstable_mode_moves_most": "H", "hydrogen": [{"nearest_O_Å": 1.447, "next_O_Å": 2.52, "between_those_O_Å": 2.69, "nearest_O's_metals": "Ga at 1.83 Å (4 O), Ga at 1.87 Å (4 O)", "its_metals": "Ga at 1.96 Å (3 O), Zn at 1.99 Å (3 O)", "Bader_charge_e": 0.02}], "atoms_within_3.5_Å_of_the_moving_H_xyz": "H 0.00 0.00 0.00; O 0.71 -1.25 0.13; Ga -1.58 0.69 -0.94; Zn -0.61 1.19 1.47; O -0.70 -0.66 2.33; O -2.09 -1.12 -0.90; Ga 1.00 -1.39 1.97; Zn -2.13 -1.14 1.09; Ga 2.12 -1.55 -1.00; O -0.95 0.61 -2.73; In -0.68 -1.66 -2.46; In 0.82 1.74 -2.36; O 1.33 -1.05 -2.57; O 0.75 2.39 2.06", "imaginary_wavenumber_cm⁻¹": 1297}, "end": {"hydrogen_is": "a hydroxyl", "hydrogen": [{"nearest_O_Å": 0.982, "next_O_Å": 1.9, "between_those_O_Å": 2.88, "nearest_O's_metals": "Ga at 1.86 Å (4 O), Ga at 1.90 Å (4 O)", "Bader_charge_e": 0.62}], "trapped_electrons": {"of_the_highest_filled_level": "Ga with 3 O has 21% (and gains 0.76 e), Zn with 3 O has 15% (and gains 0.32 e)", "closest_of_those_metals": "Ga–Zn at 2.53 Å, against 3.20 in the perfect film"}}, "end_over_the_start_eV": {"r²SCAN": 0.37, "HSE06": 0.34, "DD-PBE0": 0.39, "HISS": 0.5}, "barrier_eV": {"r²SCAN": 1.4, "HSE06": 1.47, "DD-PBE0": 1.54, "HISS": 1.71}, "barrier's_range_across_methods": {"eV": 0.31, "percent_of_their_mean": 20}, "zero-point_change_eV": -0.03, "rates": {"100 °C": {"prefactor_THz": 25.0, "log10_of_the_rate_per_second": {"r²SCAN": -5.5, "HSE06": -6.5, "DD-PBE0": -7.5, "HISS": -9.7}, "range_in_decades": 4.1, "H's_rate_over_D's": 3.4}, "250 °C": {"prefactor_THz": 9.0, "log10_of_the_rate_per_second": {"r²SCAN": -0.5, "HSE06": -1.2, "DD-PBE0": -1.9, "HISS": -3.5}, "range_in_decades": 3.0, "H's_rate_over_D's": 2.0}, "400 °C": {"prefactor_THz": 6.4, "log10_of_the_rate_per_second": {"r²SCAN": 2.3, "HSE06": 1.8, "DD-PBE0": 1.2, "HISS": 0.0}, "range_in_decades": 2.3, "H's_rate_over_D's": 1.7}}}, {"hop": "H moves among the metals", "saddles_on_the_way": 2, "H_moves_Å": [5.07], "film's_change": {"furthest_move": "Zn by 2.03 Å", "move_over_0.5_Å": "4 Zn and 3 O", "bonds_broken": "3 Zn–O", "bonds_made": "3 Zn–O"}, "saddle": {"its_unstable_mode_moves_most": "H", "hydrogen": [{"nearest_O_Å": 2.566, "its_metals": "Zn at 1.56 Å (2 O)", "Bader_charge_e": -0.38}], "atoms_within_3.5_Å_of_the_moving_H_xyz": "H 0.00 0.00 0.00; Zn -0.65 1.32 0.53; O 0.72 -0.07 -2.46; O -1.46 0.63 2.21; Zn -0.16 -0.79 2.78; O -2.02 1.15 -1.89; In -1.31 -0.57 -2.73; O 1.44 -2.59 -0.87; Ga 1.95 -1.35 -2.11; O 0.34 -2.52 1.93; O -0.23 3.19 0.69", "imaginary_wavenumber_cm⁻¹": 81}, "end": {"hydrogen_is": "H on metal", "hydrogen": [{"nearest_O_Å": 2.824, "its_metals": "Zn at 1.67 Å (3 O), Zn at 1.78 Å (3 O)", "Bader_charge_e": -0.42}]}, "end_over_the_start_eV": {"r²SCAN": 0.62, "HSE06": 0.64, "DD-PBE0": 0.7, "HISS": 0.87}, "barrier_eV": {"r²SCAN": 1.44, "HSE06": 1.54, "DD-PBE0": 1.59, "HISS": 1.71}, "barrier's_range_across_methods": {"eV": 0.27, "percent_of_their_mean": 17}, "zero-point_change_eV": -0.02, "rates": {"100 °C": {"prefactor_THz": 18.0, "log10_of_the_rate_per_second": {"r²SCAN": -6.1, "HSE06": -7.6, "DD-PBE0": -8.2, "HISS": -9.8}, "range_in_decades": 3.6, "H's_rate_over_D's": 1.0}, "250 °C": {"prefactor_THz": 19.0, "log10_of_the_rate_per_second": {"r²SCAN": -0.6, "HSE06": -1.6, "DD-PBE0": -2.0, "HISS": -3.1}, "range_in_decades": 2.6, "H's_rate_over_D's": 1.0}, "400 °C": {"prefactor_THz": 20.0, "log10_of_the_rate_per_second": {"r²SCAN": 2.5, "HSE06": 1.7, "DD-PBE0": 1.4, "HISS": 0.5}, "range_in_decades": 2.0, "H's_rate_over_D's": 1.0}}}, {"hop": "from H on metal to a hydroxyl", "saddles_on_the_way": 2, "H_moves_Å": [2.8], "film's_change": {"furthest_move": "Ga by 1.44 Å", "move_over_0.5_Å": "1 Ga, 1 Zn and 1 In", "bonds_broken": "1 In–O, 1 Ga–O and 1 Zn–O", "bonds_made": "1 Zn–O"}, "saddle": {"its_unstable_mode_moves_most": "H", "hydrogen": [{"nearest_O_Å": 1.396, "next_O_Å": 2.64, "between_those_O_Å": 3.11, "nearest_O's_metals": "Zn at 2.11 Å (4 O), In at 2.18 Å (5 O), In at 2.36 Å (5 O), Zn at 2.44 Å (5 O)", "its_metals": "Ga at 1.85 Å (3 O), Zn at 1.97 Å (3 O), In at 2.43 Å (5 O)", "Bader_charge_e": -0.02}], "atoms_within_3.5_Å_of_the_moving_H_xyz": "H 0.00 0.00 0.00; O 0.46 1.16 -0.63; Ga -1.30 -1.17 -0.62; Zn -0.29 -0.71 1.81; In 1.21 -0.28 -2.09; Zn 1.11 1.89 1.25; O -2.50 0.23 -0.83; In -1.69 2.08 -0.34; O -0.60 -1.34 -2.37; O 1.05 0.47 2.54; O -1.89 0.29 2.31; O -0.72 2.79 1.32; O -1.71 -2.98 -0.53", "imaginary_wavenumber_cm⁻¹": 1263}, "end": {"hydrogen_is": "a hydroxyl", "hydrogen": [{"nearest_O_Å": 0.968, "next_O_Å": 2.66, "between_those_O_Å": 2.93, "nearest_O's_metals": "Zn at 2.05 Å (5 O), In at 2.20 Å (5 O), In at 2.47 Å (5 O)", "Bader_charge_e": 0.57}], "trapped_electrons": {"of_the_highest_filled_level": "Ga with 3 O has 22% (and gains 0.77 e), Zn with 3 O has 17% (and gains 0.33 e)", "closest_of_those_metals": "Ga–Zn at 2.53 Å, against 3.20 in the perfect film"}}, "end_over_the_start_eV": {"r²SCAN": 0.11, "HSE06": 0.08, "DD-PBE0": 0.13, "HISS": 0.25}, "barrier_eV": {"r²SCAN": 1.46, "HSE06": 1.54, "DD-PBE0": 1.61, "HISS": 1.78}, "barrier's_range_across_methods": {"eV": 0.33, "percent_of_their_mean": 20}, "zero-point_change_eV": -0.03, "rates": {"100 °C": {"prefactor_THz": 34.0, "log10_of_the_rate_per_second": {"r²SCAN": -6.2, "HSE06": -7.2, "DD-PBE0": -8.2, "HISS": -10.6}, "range_in_decades": 4.4, "H's_rate_over_D's": 3.0}, "250 °C": {"prefactor_THz": 14.0, "log10_of_the_rate_per_second": {"r²SCAN": -0.9, "HSE06": -1.7, "DD-PBE0": -2.4, "HISS": -4.0}, "range_in_decades": 3.1, "H's_rate_over_D's": 1.9}, "400 °C": {"prefactor_THz": 11.0, "log10_of_the_rate_per_second": {"r²SCAN": 2.1, "HSE06": 1.5, "DD-PBE0": 1.0, "HISS": -0.3}, "range_in_decades": 2.4, "H's_rate_over_D's": 1.6}}, "notes": ["At the end, relaxing in HSE06 led to another structure, with a move of 0.5 Å, so that has no value."]}], "notes": ["At the start, relaxing in HSE06 led to another structure, with a move of 0.7 Å, so that has no value."]}], "note_on_the_runs": "A run of rough relaxations has up to four, with the time of all and the steps of the longest.", "run_times": ["rough r²SCAN relaxations of a search, in our DFT code, 9 runs (168 atoms): 328 to 573 s each on 8 vCPUs (AMD EPYC).", "rough r²SCAN bands, with their saddles and descents, in our DFT code, 23 runs (168 atoms): 79 to 2,039 s each on 8 vCPUs (AMD EPYC).", "r²SCAN saddle search and single point, in our DFT code, 4 runs (168 atoms): 314 to 357 s each on 8 vCPUs (AMD EPYC).", "single points in HSE06, DD-PBE0, HISS, with the search for lower states, in our DFT code, 6 runs (168 atoms): 39 to 51 s each on one H200.", "HSE06 saddle search and single point, in our DFT code, 3 runs (168 atoms): 29 to 35 s each on one H200.", "r²SCAN relaxation and single point, in our DFT code, 3 runs (168 atoms): 241 to 371 s each on 8 vCPUs (AMD EPYC).", "HSE06 relaxation and single point, in our DFT code, 3 runs (168 atoms): 30 to 48 s each on one H200.", "the whole cell's rough r²SCAN force constants, by finite differences, in our DFT code, 4 runs (168 atoms): 182 to 191 s each on one H200."]}